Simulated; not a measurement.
{"formula": "Mg2NiIr3Sn4", "space_group": "P-4m2", "property": "plasma frequency and Fermi velocity", "method": {"name": "r²SCAN", "program": "The DFT code and BoltzTraP2 26.3.1", "known_error": "In our tests on 28 metals, its plasma frequencies missed the measured ones by 13% in the median and were mostly too high, most of all in the magnets Fe and FeSn, at 1.7 and 2.6 times the measured."}, "notes": ["BoltzTraP2 interpolated the bands from 654 irreducible k-points. The sums over the Fermi surface are at 300 K, without spin–orbit coupling. The plasma frequency is Drude's, unscreened. All electrons are taken to have one mean free path λ, which isn't calculated. Correlations that make electrons heavier are left out."], "structure": {"cell": {"a": 4.131, "c": 11.667}, "sites": [["Mg", "2g", 0, 0.5, 0.2665], ["Ni", "1a", 0, 0, 0], ["Ir", "1b", 0.5, 0.5, 0], ["Ir", "2g", 0, 0.5, 0.6449], ["Sn", "1c", 0.5, 0.5, 0.5], ["Sn", "1d", 0, 0, 0.5], ["Sn", "2g", 0, 0.5, 0.8667]], "relaxed_in": "r²SCAN", "starting_structure": "a guess, made by putting other elements into a known structure and scaling its cell"}, "values": {"plasma_frequency_eV": 3.57, "rms_fermi_velocity_1e5_m_per_s": 4.82, "resistivity_times_mean_free_path_1e-16_ohm_m2": 20.5, "lowest_plasma_frequency_eV": 3.06, "highest_plasma_frequency_eV": 3.8, "resistivity_times_mean_free_path_along_best_axis_1e-16_ohm_m2": 17.6, "resistivity_times_mean_free_path_along_worst_axis_1e-16_ohm_m2": 30.5}, "ground_state": {"method": "r²SCAN", "program": "dft", "energy_above_hull_meV_per_atom": 240, "magnetic_order": "none"}, "notes_on_the_results": {"notes": ["The plasma frequency is 3.80 eV in the ab plane and 3.06 along c, with a root mean square of 3.57. On their own k-mesh, these sums have 0.42 states per eV and atom at the Fermi level.", "The resistivity times λ is 17.6 × 10⁻¹⁶ Ω m² in the ab plane and 30.5 along c, with a harmonic mean of 20.5."]}, "run_times": {"this_property": ["r²SCAN single point with band energies (10 atoms, 256 k-points, bands at 50 k-points): 33 s on 4 vCPUs (AMD EPYC).", "r²SCAN single point with band energies, 6 runs (10 atoms, 256 k-points): from 15 s (bands at 105 k-points) to 33 s (bands at 320 k-points) on 16 vCPUs (AMD EPYC), summing to 2.6 min.", "BoltzTraP2, band interpolation and Boltzmann transport, 4 runs (10 atoms): from 7 s (7 bands, 50 irreducible k-points) to 10 s (8 bands, 654 irreducible k-points) on 4 vCPUs (AMD EPYC), summing to 36 s.", "Together these used 46 vCPU-minutes."]}}